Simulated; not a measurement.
{"material": "C2/m As₂Te₃(100) on R-3m Ba₃Nb₂O₈(0001)", "family": "junctions of semiconductors and insulators", "design": {"substrate": "Ba3Nb2O8", "film": "As2Te3", "fit": 1}, "method": "One abrupt interface between two stoichiometric slabs in vacuum, at 0 K, with the film strained to the substrate. Indices are on the axes of each space group's standard setting. Each crystal was relaxed beforehand in r²SCAN+rVV10 in VASP. The learned potential PET-MAD ranked its faces and endings, and with D3 chose the arrangement, and but for magnetic metals and some other magnets set the film's thinning and inner displacements and each slab's far face, which DFT holds as they are. r²SCAN+rVV10 in our DFT code (PAW, 480 eV, dipole correction) relaxed up to 6 Å on each side of the interface, and the same atoms of each slab alone, for up to three pairs of endings. The values are those of the pair with the highest work of separation less the cost of its two cuts, which is the potential's less what the bare slabs gain in DFT. Band edges are those of the unstrained bulk crystals in HSE06, plus any spin–orbit shift from r²SCAN in VASP, lined up by the atoms' potentials in each slab's middle, and followed to the interface along any field there.", "check_against_measurements": {"summary": "The valence offsets were compared with published measurements on 103 pairs, whatever face was measured, and the conduction offsets on 40, many of them derived from measured gaps. They were 0.91 and 0.93 eV off (root mean square). Half of the valence offsets were within 0.38 eV, but 19 missed by over 1 eV, and the worst by 3.9 eV. Sorted afterwards, those with a face that is said to be made neutral by a partly filled plane, or with a warning of a field, did no better than predicting no change, and those with a gap of over 6 eV were about 1.2 eV off. The work and the dipole are unchecked. About a fifth of the library was added after this comparison: most of its magnets, ordered alloys and semimetals, every crystal of over 24 atoms, and those with Pr, Nd or a noble gas.", "properties": {"valence offset": {"bar": "missed, with a mean error in a change of 0.92 eV, against a bar of 0.35 and 1.76 for predicting no change", "least_change_taken_as_resolved": "0.95 eV"}, "conduction offset": {"bar": "missed, with a mean error in a change of 0.70 eV, against a bar of 0.35 and 1.42 for predicting no change", "least_change_taken_as_resolved": "0.95 eV"}}}, "known_limit": "Our DFT code often warns that a k-mesh, which is shifted off Γ, lacks the crystal's symmetry. For 107 bulk crystals with that warning, the HSE06 gaps were within 0.1 eV of VASP's. Its effect on the slabs is untested.", "warnings": ["Spin–orbit coupling may close or invert As₂Te₃'s gap, which these edges don't allow for, so they may be out by a few tenths of an eV.", "Nothing tests how far the two crystals would react in time, or whether this interface could be grown. Other faces, endings or oxygen contents can give very different values."], "substrate": {"formula": "Ba3Nb2O8", "space_group": "R-3m", "lattice_lengths_A": [6.006, 6.006, 21.349], "face": "(0001)", "cells_in_the_ending": 1, "outer_planes_before_relaxing": "Ba, O₃ at 0.7 Å, Nb at 1.3 Å, O at 2.6 Å", "on_the_relaxed_bare_face": "each element's outermost atom lies at a depth of 0.0 Å for Ba, 0.4 Å for O and 1.2 Å for Nb", "hse06_gap_eV": 6.19, "r2scan_rvv10_gap_without_spin_orbit_coupling_eV": 5.24, "spin_orbit_coupling_included": true, "bare_ionisation_energy_eV": 5.45, "bare_electron_affinity_eV": -0.74}, "film": {"formula": "As2Te3", "space_group": "C2/m", "lattice_lengths_A": [14.653, 4.022, 10.022], "face": "(100)", "cells_in_the_ending": 1, "outer_planes_before_relaxing": "Te, AsTe at 1.3 Å, AsTe at 2.6 Å", "on_the_relaxed_bare_face": "each element's outermost atom lies at a depth of 0.0 Å for Te and 1.2 Å for As", "note": "The lattice lengths are the unstrained crystal's, and the bare levels the strained film's.", "hse06_gap_eV": 0.67, "r2scan_rvv10_gap_without_spin_orbit_coupling_eV": 0.57, "spin_orbit_coupling_included": true, "bare_ionisation_energy_eV": 4.86, "bare_electron_affinity_eV": 4.2}, "fit": "3 cells of As₂Te₃(100) on 4 of Ba₃Nb₂O₈(0001), with [001] along [10-10], in 125.0 Å² and 276 atoms; the film is strained by +3.8% and −0.4% in the plane and −0.5% along its normal", "values": {"valence_offset_eV": 1.74, "conduction_offset_eV": -3.78, "work_of_separation_J_per_m2": 0.29, "shortest_distance_across_A": 2.58, "interface_dipole_eV": 1.15, "alignment": "straddling (type I), with the lower conduction edge in As₂Te₃ and the higher valence edge in As₂Te₃"}, "standard_errors": {}, "definitions": {"valence_offset_eV": "The film's valence edge less the substrate's.", "conduction_offset_eV": "The film's conduction edge less the substrate's.", "work_of_separation_J_per_m2": "The energy to part the interface into two relaxed slabs, with the film still strained.", "shortest_distance_across_A": "The shortest distance between an atom of the substrate and one of the film.", "interface_dipole_eV": "How far joining raises the film's levels against the substrate's, from where a common vacuum level puts them."}, "search": ["the learned potential PET-MAD, with D3's dispersion, relaxed 32 placings, and has a work of separation of 0.33 J/m² for this one", "Ba₃Nb₂O₈ ends, before relaxing and in one cell of its face, in Ba, O₃ at 0.7 Å, Nb at 1.3 Å, O at 2.6 Å", "As₂Te₃ ends, before relaxing and in one cell of its face, in Te, AsTe at 1.3 Å, AsTe at 2.6 Å"], "other_endings": [], "bonding": "shortest distance across 2.58 Å (Te–O, the film's atom first); contacts within 1.17 times their covalent radii and 0.7 Å of both atoms' shortest: Te–Ba 4.8 per nm² at 3.60–4.11 Å, As–Ba 0.8 per nm² at 3.88 Å", "structure": {"cell_A": [[0.0, 10.403, 0.0], [-12.012, 0.0, 0.0], [0.0, 0.0, 64.0]], "symbols": "Ba O O O Nb O Ba O Nb O O O Ba Ba O O O Nb O Ba O Nb O O O Ba Ba O O O Nb O Ba O Nb O O O Ba Ba O O O Nb O Ba O Nb O O O Ba Ba O O O Nb O Ba O Nb O O O Ba Ba O O O Nb O Ba O Nb O O O Ba Ba O O O Nb O Ba O Nb O O O Ba Ba O O O Nb O Ba O Nb O O O Ba Ba O O O Nb O Ba O Nb O O O Ba Ba O O O Nb O Ba O Nb O O O Ba Ba O O O Nb O Ba O Nb O O O Ba Ba O O O Nb O Ba O Nb O O O Ba Te As Te As Te Te As Te As Te Te As Te As Te Te As Te As Te Te As Te As Te Te As Te As Te Te As Te As Te Te As Te As Te Te As Te As Te Te As Te As Te Te As Te As Te Te As Te As Te Te As Te As Te Te As Te As Te Te As Te As Te Te As Te As Te Te As Te As Te Te As Te As Te Te As Te As Te Te As Te As Te Te As Te As Te Te As Te As Te Te As Te As Te Te As Te As Te", "substrate_atoms": 156, "positions_from_the_learned_potential_A": [[-3.01, 5.2, 6.95], [-7.34, 2.22, 7.55], [-4.26, 2.94, 7.56], [-6.42, 5.25, 7.53], [-3.0, 1.73, 8.17], [-2.99, 5.19, 9.39], [-6.01, 3.48, 9.6], [-3.0, 1.7, 10.01], [-9.01, 5.2, 11.24], [-4.51, 4.33, 11.85], [-7.5, 4.33, 11.85], [-6.01, 1.74, 11.85], [-3.0, 1.73, 12.55], [-6.01, 3.47, 13.94], [-4.5, 0.87, 14.64], [-1.51, 0.87, 14.64], [-3.0, 3.46, 14.64], [-9.01, 5.2, 15.26], [-6.01, 3.47, 16.5], [-3.0, 1.73, 16.8], [-6.01, 0.0, 17.1], [-6.01, 3.47, 18.34], [-1.51, 2.6, 18.97], [-4.5, 2.6, 18.97], [-3.0, 0.01, 18.97], [-6.01, 0.0, 19.66], [-3.0, 1.73, 21.06], [-4.5, 4.34, 21.75], [-7.51, 4.34, 21.75], [-6.01, 1.73, 21.75], [-6.01, 3.49, 22.38], [-2.49, 1.67, 23.61], [-6.2, 10.26, 23.99], [-6.12, 3.85, 24.18], [-3.04, 1.68, 25.38], [-4.87, 1.52, 25.52], [-2.13, 0.31, 26.23], [-2.56, 3.31, 26.09], [-5.98, 3.66, 26.62], [-6.01, 10.4, 6.95], [-10.34, 7.42, 7.55], [-7.26, 8.14, 7.56], [-9.42, 0.05, 7.53], [-6.01, 6.93, 8.17], [-6.0, 10.39, 9.39], [-9.02, 8.68, 9.6], [-6.0, 6.9, 10.01], [-12.01, 0.0, 11.24], [-7.51, 9.53, 11.85], [-10.5, 9.53, 11.85], [-9.01, 6.94, 11.85], [-6.01, 6.94, 12.55], [-9.01, 8.67, 13.94], [-7.5, 6.07, 14.64], [-4.51, 6.07, 14.64], [-6.01, 8.66, 14.64], [-12.01, 10.4, 15.26], [-9.01, 8.67, 16.5], [-6.01, 6.94, 16.8], [-9.01, 5.2, 17.1], [-9.01, 8.67, 18.34], [-4.51, 7.8, 18.97], [-7.5, 7.8, 18.97], [-6.01, 5.21, 18.97], [-9.01, 5.2, 19.66], [-6.01, 6.94, 21.06], [-7.5, 9.54, 21.75], [-10.52, 9.54, 21.75], [-9.01, 6.93, 21.75], [-9.01, 8.66, 22.39], [-6.04, 7.26, 23.55], [-8.86, 5.1, 24.0], [-8.97, 8.59, 24.23], [-5.9, 6.98, 25.38], [-7.44, 6.23, 26.06], [-4.48, 5.92, 25.91], [-5.62, 8.63, 26.15], [-8.94, 8.36, 26.75], [-9.01, 5.2, 6.95], [-1.33, 2.22, 7.55], [-10.26, 2.94, 7.56], [-0.41, 5.25, 7.53], [-9.01, 1.73, 8.17], [-9.0, 5.19, 9.39], [-0.01, 3.48, 9.6], [-9.0, 1.7, 10.01], [-3.0, 5.2, 11.24], [-10.52, 4.33, 11.85], [-1.5, 4.33, 11.85], [-12.01, 1.74, 11.85], [-9.01, 1.73, 12.55], [-0.0, 3.47, 13.94], [-10.5, 0.87, 14.64], [-7.51, 0.87, 14.64], [-9.01, 3.46, 14.64], [-3.0, 5.2, 15.26], [-0.0, 3.47, 16.5], [-9.01, 1.73, 16.8], [-12.01, 0.0, 17.1], [-12.01, 3.47, 18.34], [-7.51, 2.6, 18.97], [-10.5, 2.6, 18.97], [-9.01, 0.01, 18.97], [-12.01, 0.0, 19.66], [-9.01, 1.73, 21.06], [-10.5, 4.34, 21.75], [-1.51, 4.34, 21.75], [-12.01, 1.73, 21.75], [-12.01, 3.48, 22.38], [-8.86, 1.81, 23.61], [-0.16, 10.35, 23.98], [-0.01, 3.78, 24.2], [-9.08, 1.69, 25.44], [-10.87, 1.44, 25.84], [-7.98, 0.33, 26.05], [-8.57, 3.33, 26.12], [-11.99, 3.71, 26.66], [-0.0, 10.4, 6.95], [-4.34, 7.42, 7.55], [-1.26, 8.14, 7.56], [-3.41, 0.05, 7.53], [-0.0, 6.93, 8.17], [-12.0, 10.39, 9.39], [-3.01, 8.68, 9.6], [-12.0, 6.9, 10.01], [-6.01, 0.0, 11.24], [-1.51, 9.53, 11.85], [-4.5, 9.53, 11.85], [-3.0, 6.94, 11.85], [-12.01, 6.94, 12.55], [-3.0, 8.67, 13.94], [-1.5, 6.07, 14.64], [-10.52, 6.07, 14.64], [-12.01, 8.66, 14.64], [-6.01, 10.4, 15.26], [-3.0, 8.67, 16.5], [-12.01, 6.94, 16.8], [-3.0, 5.2, 17.1], [-3.0, 8.67, 18.34], [-10.52, 7.8, 18.97], [-1.5, 7.8, 18.97], [-12.01, 5.21, 18.97], [-3.0, 5.2, 19.66], [-0.0, 6.94, 21.06], [-1.5, 9.54, 21.75], [-4.51, 9.54, 21.75], [-3.0, 6.93, 21.75], [-3.0, 8.66, 22.39], [-0.08, 7.19, 23.56], [-2.8, 5.2, 23.99], [-2.96, 8.58, 24.23], [-11.89, 7.02, 25.39], [-1.41, 6.24, 26.1], [-10.47, 5.98, 25.94], [-11.62, 8.69, 26.11], [-2.97, 8.34, 26.75], [-0.81, 3.16, 57.05], [-10.82, 1.79, 55.85], [-2.81, 6.49, 55.64], [-0.81, 4.83, 54.49], [-0.82, 9.68, 54.24], [-2.81, 2.91, 53.48], [-10.82, 7.8, 53.22], [-0.81, 6.12, 52.09], [-0.8, 0.5, 51.92], [-10.81, 9.5, 50.71], [-2.8, 3.65, 49.73], [-0.8, 2.24, 48.52], [-0.8, 7.05, 48.34], [-2.81, 5.36, 47.23], [-2.8, 10.3, 46.98], [-0.8, 3.46, 46.19], [-0.8, 8.4, 45.94], [-2.8, 6.71, 44.83], [-2.8, 1.11, 44.65], [-0.8, 10.12, 43.44], [-0.8, 4.26, 42.46], [-10.81, 2.86, 41.25], [-2.81, 7.67, 41.07], [-0.8, 5.98, 39.97], [-0.8, 0.51, 39.71], [-2.81, 4.08, 38.92], [-10.81, 9.01, 38.67], [-0.8, 7.33, 37.56], [-0.8, 1.73, 37.38], [-10.81, 0.33, 36.17], [-2.8, 4.88, 35.19], [-0.79, 3.5, 33.96], [-0.8, 8.26, 33.83], [-2.82, 6.57, 32.73], [-2.8, 1.1, 32.45], [-0.83, 4.74, 31.65], [-0.8, 9.61, 31.48], [-2.8, 7.95, 30.34], [-2.78, 2.2, 30.06], [-0.77, 0.87, 28.86], [-4.81, 3.16, 57.05], [-2.81, 1.79, 55.85], [-6.81, 6.49, 55.64], [-4.81, 4.83, 54.49], [-4.82, 9.68, 54.24], [-6.81, 2.91, 53.48], [-2.82, 7.8, 53.22], [-4.81, 6.12, 52.09], [-4.81, 0.5, 51.92], [-2.8, 9.5, 50.71], [-6.81, 3.65, 49.73], [-4.81, 2.24, 48.52], [-4.81, 7.05, 48.34], [-6.81, 5.36, 47.23], [-6.81, 10.3, 46.98], [-4.81, 3.46, 46.19], [-4.8, 8.4, 45.94], [-6.81, 6.71, 44.83], [-6.81, 1.11, 44.65], [-4.81, 10.12, 43.44], [-4.81, 4.26, 42.46], [-2.8, 2.86, 41.25], [-6.81, 7.67, 41.07], [-4.81, 5.98, 39.97], [-4.81, 0.51, 39.71], [-6.81, 4.08, 38.92], [-2.8, 9.01, 38.67], [-4.8, 7.33, 37.56], [-4.81, 1.73, 37.38], [-2.8, 0.33, 36.17], [-6.81, 4.88, 35.19], [-4.81, 3.51, 33.96], [-4.83, 8.27, 33.83], [-6.83, 6.59, 32.65], [-6.81, 1.08, 32.52], [-4.8, 4.72, 31.63], [-4.8, 9.59, 31.46], [-6.83, 7.96, 30.27], [-6.8, 2.2, 30.16], [-4.8, 0.87, 28.89], [-8.82, 3.16, 57.05], [-6.81, 1.79, 55.85], [-10.82, 6.49, 55.64], [-8.82, 4.83, 54.49], [-8.82, 9.68, 54.24], [-10.82, 2.91, 53.48], [-6.82, 7.8, 53.22], [-8.82, 6.12, 52.09], [-8.81, 0.5, 51.92], [-6.81, 9.5, 50.71], [-10.81, 3.65, 49.73], [-8.81, 2.24, 48.52], [-8.81, 7.05, 48.34], [-10.81, 5.36, 47.23], [-10.81, 10.3, 46.98], [-8.81, 3.46, 46.19], [-8.81, 8.4, 45.94], [-10.81, 6.71, 44.83], [-10.81, 1.11, 44.65], [-8.81, 10.12, 43.44], [-8.81, 4.26, 42.46], [-6.81, 2.86, 41.25], [-10.82, 7.67, 41.07], [-8.81, 5.98, 39.97], [-8.81, 0.51, 39.71], [-10.81, 4.08, 38.92], [-6.81, 9.01, 38.67], [-8.81, 7.33, 37.56], [-8.81, 1.73, 37.38], [-6.81, 0.33, 36.17], [-10.81, 4.88, 35.19], [-8.81, 3.51, 33.96], [-8.81, 8.25, 33.82], [-10.81, 6.59, 32.66], [-10.83, 1.07, 32.58], [-8.81, 4.72, 31.63], [-8.83, 9.6, 31.45], [-10.82, 7.96, 30.27], [-10.88, 2.23, 30.22], [-8.9, 0.96, 28.98]], "relaxed_positions_A": [[-3.01, 5.2, 6.95], [-7.34, 2.22, 7.55], [-4.26, 2.94, 7.56], [-6.42, 5.25, 7.53], [-3.0, 1.73, 8.17], [-2.99, 5.19, 9.39], [-6.01, 3.48, 9.6], [-3.0, 1.7, 10.01], [-9.01, 5.2, 11.24], [-4.51, 4.33, 11.85], [-7.5, 4.33, 11.85], [-6.01, 1.74, 11.85], [-3.0, 1.73, 12.55], [-6.01, 3.47, 13.94], [-4.5, 0.87, 14.64], [-1.51, 0.87, 14.64], [-3.0, 3.46, 14.64], [-9.01, 5.2, 15.26], [-6.01, 3.47, 16.5], [-3.0, 1.73, 16.8], [-6.01, 0.0, 17.1], [-6.01, 3.47, 18.34], [-1.51, 2.6, 18.97], [-4.5, 2.6, 18.97], [-3.0, 0.01, 18.97], [-6.01, 0.0, 19.66], [-3.0, 1.73, 21.06], [-4.5, 4.34, 21.75], [-7.51, 4.34, 21.75], [-6.01, 1.73, 21.75], [-6.02, 3.49, 22.37], [-2.43, 1.51, 23.74], [-6.17, 10.27, 23.98], [-6.17, 3.86, 24.17], [-3.03, 1.65, 25.49], [-4.87, 1.6, 25.52], [-2.32, 0.32, 26.63], [-2.51, 3.29, 26.13], [-6.07, 3.69, 26.61], [-6.01, 10.4, 6.95], [-10.34, 7.42, 7.55], [-7.26, 8.14, 7.56], [-9.42, 0.05, 7.53], [-6.01, 6.93, 8.17], [-6.0, 10.39, 9.39], [-9.02, 8.68, 9.6], [-6.0, 6.9, 10.01], [-12.01, 0.0, 11.24], [-7.51, 9.53, 11.85], [-10.5, 9.53, 11.85], [-9.01, 6.94, 11.85], [-6.01, 6.94, 12.55], [-9.01, 8.67, 13.94], [-7.5, 6.07, 14.64], [-4.51, 6.07, 14.64], [-6.01, 8.66, 14.64], [-12.01, 10.4, 15.26], [-9.01, 8.67, 16.5], [-6.01, 6.94, 16.8], [-9.01, 5.2, 17.1], [-9.01, 8.67, 18.34], [-4.51, 7.8, 18.97], [-7.5, 7.8, 18.97], [-6.01, 5.21, 18.97], [-9.01, 5.2, 19.66], [-6.01, 6.94, 21.06], [-7.5, 9.54, 21.75], [-10.52, 9.54, 21.75], [-9.01, 6.93, 21.75], [-9.01, 8.66, 22.38], [-6.09, 7.3, 23.57], [-8.88, 5.08, 23.96], [-9.01, 8.66, 24.22], [-5.92, 6.97, 25.37], [-7.44, 6.18, 26.07], [-4.48, 5.93, 25.9], [-5.69, 8.6, 26.19], [-8.92, 8.35, 26.7], [-9.01, 5.2, 6.95], [-1.33, 2.22, 7.55], [-10.26, 2.94, 7.56], [-0.41, 5.25, 7.53], [-9.01, 1.73, 8.17], [-9.0, 5.19, 9.39], [-0.01, 3.48, 9.6], [-9.0, 1.7, 10.01], [-3.0, 5.2, 11.24], [-10.52, 4.33, 11.85], [-1.5, 4.33, 11.85], [-12.01, 1.74, 11.85], [-9.01, 1.73, 12.55], [0.0, 3.47, 13.94], [-10.5, 0.87, 14.64], [-7.51, 0.87, 14.64], [-9.01, 3.46, 14.64], [-3.0, 5.2, 15.26], [0.0, 3.47, 16.5], [-9.01, 1.73, 16.8], [-12.01, 0.0, 17.1], [-12.01, 3.47, 18.34], [-7.51, 2.6, 18.97], [-10.5, 2.6, 18.97], [-9.01, 0.01, 18.97], [-12.01, 0.0, 19.66], [-9.01, 1.73, 21.06], [-10.5, 4.34, 21.75], [-1.51, 4.34, 21.75], [-12.01, 1.73, 21.75], [-12.01, 3.48, 22.37], [-8.88, 1.83, 23.63], [-0.09, 10.32, 23.9], [-0.01, 3.8, 24.19], [-9.11, 1.69, 25.46], [-10.89, 1.4, 25.87], [-7.96, 0.38, 26.09], [-8.68, 3.35, 26.15], [-11.9, 3.77, 26.65], [-0.0, 10.4, 6.95], [-4.34, 7.42, 7.55], [-1.26, 8.14, 7.56], [-3.41, 0.05, 7.53], [-0.0, 6.93, 8.17], [-12.0, 10.39, 9.39], [-3.01, 8.68, 9.6], [-12.0, 6.9, 10.01], [-6.01, 0.0, 11.24], [-1.51, 9.53, 11.85], [-4.5, 9.53, 11.85], [-3.0, 6.94, 11.85], [-12.01, 6.94, 12.55], [-3.0, 8.67, 13.94], [-1.5, 6.07, 14.64], [-10.52, 6.07, 14.64], [-12.01, 8.66, 14.64], [-6.01, 10.4, 15.26], [-3.0, 8.67, 16.5], [-12.01, 6.94, 16.8], [-3.0, 5.2, 17.1], [-3.0, 8.67, 18.34], [-10.52, 7.8, 18.97], [-1.5, 7.8, 18.97], [-12.01, 5.21, 18.97], [-3.0, 5.2, 19.66], [0.0, 6.94, 21.06], [-1.5, 9.54, 21.75], [-4.51, 9.54, 21.75], [-3.0, 6.93, 21.75], [-3.0, 8.67, 22.39], [-0.07, 7.29, 23.58], [-2.79, 5.17, 23.98], [-2.97, 8.63, 24.24], [-11.89, 7.05, 25.4], [-1.37, 6.19, 26.08], [-10.44, 6.05, 25.93], [-11.71, 8.7, 26.18], [-2.99, 8.22, 26.73], [-0.84, 3.18, 56.95], [-10.85, 1.81, 55.75], [-2.84, 6.51, 55.55], [-0.84, 4.84, 54.4], [-0.84, 9.7, 54.15], [-2.84, 2.92, 53.38], [-10.85, 7.81, 53.13], [-0.84, 6.14, 51.99], [-0.83, 0.51, 51.82], [-10.84, 9.51, 50.62], [-2.83, 3.66, 49.63], [-0.83, 2.26, 48.43], [-0.83, 7.07, 48.25], [-2.83, 5.38, 47.14], [-2.83, 10.31, 46.89], [-0.83, 3.48, 46.1], [-0.83, 8.41, 45.85], [-2.83, 6.73, 44.74], [-2.83, 1.13, 44.56], [-0.83, 10.13, 43.35], [-0.83, 4.27, 42.36], [-10.84, 2.87, 41.16], [-2.84, 7.68, 40.98], [-0.83, 5.99, 39.87], [-0.83, 0.52, 39.62], [-2.84, 4.09, 38.83], [-10.84, 9.03, 38.58], [-0.83, 7.34, 37.47], [-0.83, 1.74, 37.29], [-10.84, 0.34, 36.08], [-2.83, 4.89, 35.1], [-0.82, 3.51, 33.85], [-0.83, 8.26, 33.74], [-2.84, 6.57, 32.68], [-2.82, 1.12, 32.31], [-0.85, 4.77, 31.54], [-0.82, 9.63, 31.39], [-2.84, 7.96, 30.31], [-2.82, 2.15, 29.89], [-0.81, 0.79, 28.66], [-4.84, 3.18, 56.95], [-2.84, 1.81, 55.75], [-6.84, 6.51, 55.55], [-4.84, 4.84, 54.4], [-4.85, 9.7, 54.15], [-6.84, 2.92, 53.38], [-2.84, 7.81, 53.13], [-4.84, 6.14, 51.99], [-4.83, 0.51, 51.82], [-2.83, 9.51, 50.62], [-6.84, 3.66, 49.63], [-4.83, 2.26, 48.43], [-4.84, 7.07, 48.25], [-6.84, 5.38, 47.14], [-6.84, 10.31, 46.89], [-4.84, 3.48, 46.1], [-4.83, 8.41, 45.85], [-6.84, 6.73, 44.74], [-6.84, 1.13, 44.56], [-4.84, 10.13, 43.35], [-4.84, 4.27, 42.36], [-2.83, 2.87, 41.16], [-6.84, 7.68, 40.98], [-4.84, 5.99, 39.87], [-4.83, 0.52, 39.62], [-6.84, 4.09, 38.83], [-2.83, 9.03, 38.58], [-4.83, 7.34, 37.47], [-4.83, 1.74, 37.29], [-2.83, 0.34, 36.08], [-6.84, 4.89, 35.1], [-4.84, 3.51, 33.85], [-4.84, 8.24, 33.78], [-6.86, 6.58, 32.61], [-6.83, 1.09, 32.48], [-4.83, 4.75, 31.54], [-4.83, 9.6, 31.41], [-6.85, 7.98, 30.23], [-6.82, 2.18, 30.11], [-4.88, 0.77, 28.82], [-8.84, 3.18, 56.95], [-6.84, 1.81, 55.75], [-10.84, 6.51, 55.55], [-8.84, 4.84, 54.4], [-8.85, 9.7, 54.15], [-10.85, 2.92, 53.38], [-6.85, 7.81, 53.13], [-8.84, 6.14, 51.99], [-8.84, 0.51, 51.82], [-6.84, 9.51, 50.62], [-10.84, 3.66, 49.63], [-8.84, 2.26, 48.43], [-8.84, 7.07, 48.25], [-10.84, 5.38, 47.14], [-10.84, 10.31, 46.89], [-8.84, 3.48, 46.1], [-8.84, 8.41, 45.85], [-10.84, 6.73, 44.74], [-10.84, 1.13, 44.56], [-8.84, 10.13, 43.35], [-8.84, 4.27, 42.36], [-6.84, 2.87, 41.16], [-10.84, 7.68, 40.98], [-8.84, 5.99, 39.87], [-8.84, 0.52, 39.62], [-10.84, 4.09, 38.83], [-6.84, 9.03, 38.58], [-8.84, 7.34, 37.47], [-8.84, 1.74, 37.29], [-6.84, 0.34, 36.08], [-10.84, 4.89, 35.1], [-8.84, 3.51, 33.86], [-8.84, 8.21, 33.78], [-10.83, 6.58, 32.61], [-10.87, 1.07, 32.51], [-8.84, 4.76, 31.55], [-8.86, 9.6, 31.41], [-10.83, 7.97, 30.23], [-10.95, 2.17, 30.15], [-8.91, 0.91, 28.96]], "largest_force_eV_per_A": 0.05}, "run_times": ["structure search with the learned potential PET-MAD and D3 (276 atoms): 1,196 s on 16 vCPUs (AMD EPYC).", "r²SCAN+rVV10 potentials and edges of a bulk crystal in our DFT code, 2 runs (10 to 13 atoms): 6 s each on 16 vCPUs (AMD EPYC).", "HSE06 band edges of a bulk crystal in our DFT code, 2 runs (10 to 13 atoms): 11 to 19 s each on 16 vCPUs (AMD EPYC).", "r²SCAN+rVV10 relaxation of a slab in our DFT code (276 atoms): 2,330 s on 60 vCPUs (Intel Xeon).", "r²SCAN+rVV10 single point of a slab in our DFT code, 3 runs (120 to 276 atoms): 119 to 1,356 s each on 16 vCPUs (Intel Xeon).", "r²SCAN+rVV10 relaxation of a slab in our DFT code, 2 runs (120 to 156 atoms): 248 to 431 s each on 16 vCPUs (Intel Xeon).", "r²SCAN+rVV10 relaxation of a slab in our DFT code, with no result as it stopped with an error, 2 runs: 1,875 to 2,799 s each on 16 vCPUs (Intel Xeon)."]}